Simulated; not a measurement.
{"formula": "NpZn3As3", "space_group": "R-3", "property": "magnetic ordering temperature, exchange couplings and magnons", "method": {"name": "r²SCAN linear response, with a classical Monte Carlo", "program": "The DFT code and UppASD 6.0.2", "known_error": "Our tests had too few crystals with such spins to give its error."}, "notes": ["These values belong to the calculated collinear order, which may well not be the real one, and another order would have others.", "The spins are turned slightly, with all the electrons free to relax, and the energy is mapped on E = −Σ J e·e over pairs of unit vectors, so a positive J favours parallel spins.", "The response is on a k-mesh of 48 points, with 292 empty bands and a smearing of 0.05 eV.", "The Curie–Weiss temperature is much rougher than an ordering temperature, and can have the wrong sign where couplings compete.", "With the same couplings, quantum spins S would have mean-field and Curie–Weiss temperatures (S + 1)/S times as large as these classical ones.", "The remaining notes are on the crystal's structure and ground state.", "A partly filled 5f shell has several states in r²SCAN, and a calculation can end in one that is up to 0.1 eV per atom above the lowest, with another gap and another ranking of the magnetic orders.", "The ground state's moments on neptunium are the spins alone, without the orbital moments that spin–orbit coupling brings. The real moments on neptunium, and their order, may be quite different, or they may vanish.", "The ground state's two gaps alone don't show whether spin–orbit coupling has inverted the bands.", "With spin–orbit coupling a gap in r²SCAN is usually too narrow, unless the bands are inverted, so it needn't be nearer the real one than the gap without.", "r²SCAN can choose the wrong magnetic order, or give one to a crystal that really has none."], "caution": "Some of these results are doubtful; see the notes after them.", "structure": {"cell": {"a": 7.167, "c": 20.678}, "sites": [["Np", "6c", 0, 0, 0.1662], ["Zn", "18f", -0.0029, 0.3324, 0.2889], ["As", "18f", -0.0017, 0.6638, 0.9186]], "relaxed_in": "r²SCAN", "starting_structure": "a guess, made by putting other elements into another crystal's structure, and relaxing or resizing it with learned potentials"}, "values": {"curie_temperature_K": null}, "ground_state": {"method": "r²SCAN", "program": "dft", "energy_above_hull_meV_per_atom": 0, "magnetic_order": "ferromagnetic", "kind_of_order_is_decided_in_this_method": false}, "notes_on_the_results": {"notes": ["Because of the f moments of Np, none of the figures below is given as a value.", "In this calculation it is an insulator, with a gap of 0.33 eV. That is judged on a k-mesh, between whose points so narrow a gap may close. Its spins are Np 4.00 μB, with what they induce around them. Spin–orbit coupling is left out, and the functional describes the f moments of Np badly, so what follows may be far from the truth.", "The chief couplings in meV, each with the first atom's number of such neighbours: Np–Np +6.63 (1 at 4.14 Å), +3.93 (1 at 4.14 Å), +1.63 (1 at 4.14 Å), +1.14 (1 at 6.87 Å), −0.24 (2 at 7.17 Å), +0.21 (2 at 7.17 Å), +0.14 (2 at 7.17 Å), +0.97 (2 at 8.04 Å), +0.08 (4 at 8.04 Å), +0.74 (1 at 8.06 Å), +0.56 (1 at 8.06 Å), −0.36 (1 at 8.06 Å), +0.24 to +0.32 (3 at 8.28 Å). They are chosen by strength, number and nearness, and the strongest left out is Np–Np −0.45 to +0.20 (6 at 9.93 Å).", "All of one atom's couplings add up to: Np +17.2 meV. The model fades them out between 7 and 14 Å, and each sum is of the faded ones, though the chief couplings are given whole. Pairs that the crystal's symmetry relates have different couplings in this order, which no Heisenberg model on a rigid lattice would give. One cause may be that the order strains the cell, so that the pairs' lengths differ from those listed by up to 0.03 Å. The couplings are therefore averaged for all but the magnons, and then add up to: Np +17.2 meV.", "In the model this order is stable against every small turn, so no spiral, canting or other order lies lower.", "In a classical Monte Carlo (UppASD) it orders at 47 K, against 66 K in mean field. The Curie–Weiss temperature is +66 K for these classical spins.", "Magnons, by UppASD's linear spin-wave theory without anisotropy: their band is 15 meV wide, and the stiffness D of ħω = Dq² is 32 meV Å², the geometric mean of three principal values that run from 12 to 71. That is an exchange stiffness A of 0.33 pJ/m.", "In our tests this response put near neighbours' couplings up to about 4 meV too far in favour of the order that it started from. With couplings as weak as these, that can decide whether the order is stable, and raise its temperature and its magnons' energies and speeds.", "The remaining notes are on the crystal's structure and ground state.", "The magnetic order is undecided, since an order that lay near or below parallel spins in rougher runs has no final run on this structure.", "A distortion to a lower symmetry strains the crystal by up to 0.4% and shifts atoms by up to 0.04 Å, which is averaged out in the structure that is given.", "In r²SCAN, a gap as narrow as this crystal's is often half the real one, or less."]}, "run_times": {"this_property": ["r²SCAN single point (28 atoms, 30 k-points, spin-polarised, light settings): 85 s on 16 vCPUs (Intel Xeon).", "r²SCAN single point with exchange couplings (28 atoms, 48 k-points, spin-polarised): 14 min on 32 vCPUs (AMD EPYC).", "UppASD, classical Heisenberg Monte Carlo temperature scan with the model's ground state and spin waves (4 spins and 136 couplings per cell, supercells of some thousands of spins): 28 s on 16 vCPUs (AMD EPYC).", "Together these used 8.1 vCPU-hours."]}}